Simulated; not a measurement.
{"series": "OH replaced by X (1.6 per nm²), on a rearranged form of amorphous Ta₂O₅ with OH", "what_changes": "the halogen X", "about": "These values are gathered from the members' own records, and the series may have further members that aren't given here. A pair of members is compared in the methods that have both. The methods disagree on it if two put it in opposite orders, each by more than any stated margin, and it's otherwise too close to tell if one is within that margin. Signs are counted likewise. A percentage is null where the mean size is within the margin. Agreement between methods doesn't show that they're right.", "quantities": [{"quantity": "the mean energy of OH(surface) + HX(g) → X(surface) + H₂O(g), in eV", "methods_and_checks": ["r²SCAN+rVV10, on the lowest structures that a search on learned potentials and DFT's relaxations found. A mean or a change counts from the starting surface. RPBE, rev-vdW-DF2 and HSE06 are single points on the r²SCAN+rVV10 structures and lattice, and of those only rev-vdW-DF2 has dispersion. The cell keeps the untreated lattice, so a modified layer can be strained. Energies have no zero-point, thermal or spin–orbit terms, and none is a barrier. These values haven't been checked against measurements. The starting surface is a rearranged form, which a search with nothing added found below the surface as it was first made."], "members": [{"member": "F", "note": "The added atoms lie on the surface, and break none of its back bonds.", "r²SCAN+rVV10": -0.51, "RPBE": -0.61, "rev-vdW-DF2": -0.48, "HSE06": -0.54}, {"member": "Cl", "note": "The added atoms lie on the surface, and break none of its back bonds.", "r²SCAN+rVV10": -0.24, "RPBE": -0.24, "rev-vdW-DF2": -0.23, "HSE06": -0.25}, {"member": "Br", "note": "The added atoms lie on the surface, and break none of its back bonds.", "r²SCAN+rVV10": -0.24, "RPBE": -0.19, "rev-vdW-DF2": -0.21, "HSE06": -0.23}], "agreement": {"margin": 0.03, "all methods": {"on_each_member's_sign": {"agree": 3, "disagree": 0}, "on_each_pair's_order": {"agree": 2, "disagree": 0, "too_close_to_tell": 1}}, "RPBE against r²SCAN+rVV10": {"on_each_member's_sign": {"agree": 3, "disagree": 0}, "on_each_pair's_order": {"agree": 2, "disagree": 0, "too_close_to_tell": 1}, "mean_difference": -0.0167, "mean_absolute_difference_as_percent_of_the_mean_size": 15.2, "mean_absolute_difference_in_changes_between_members_as_percent_of_their_mean_size": 55.6}, "rev-vdW-DF2 against r²SCAN+rVV10": {"on_each_member's_sign": {"agree": 3, "disagree": 0}, "on_each_pair's_order": {"agree": 2, "disagree": 0, "too_close_to_tell": 1}, "mean_difference": 0.0233, "mean_absolute_difference_as_percent_of_the_mean_size": 7.1, "mean_absolute_difference_in_changes_between_members_as_percent_of_their_mean_size": 7.4}, "HSE06 against r²SCAN+rVV10": {"on_each_member's_sign": {"agree": 3, "disagree": 0}, "on_each_pair's_order": {"agree": 2, "disagree": 0, "too_close_to_tell": 1}, "mean_difference": -0.01, "mean_absolute_difference_as_percent_of_the_mean_size": 5.1, "mean_absolute_difference_in_changes_between_members_as_percent_of_their_mean_size": 14.8}}}, {"quantity": "the rise of the vacuum level over the slab's inside, in eV", "methods_and_checks": ["r²SCAN+rVV10, on the lowest structures that a search on learned potentials and DFT's relaxations found. A mean or a change counts from the starting surface. RPBE, rev-vdW-DF2 and HSE06 are single points on the r²SCAN+rVV10 structures and lattice, and of those only rev-vdW-DF2 has dispersion. The cell keeps the untreated lattice, so a modified layer can be strained. Energies have no zero-point, thermal or spin–orbit terms, and none is a barrier. These values haven't been checked against measurements. The starting surface is a rearranged form, which a search with nothing added found below the surface as it was first made."], "members": [{"member": "F", "r²SCAN+rVV10": 0.22, "RPBE": 0.21, "rev-vdW-DF2": 0.22, "HSE06": 0.22}, {"member": "Cl", "r²SCAN+rVV10": 0.43, "RPBE": 0.44, "rev-vdW-DF2": 0.41, "HSE06": 0.42}, {"member": "Br", "r²SCAN+rVV10": 0.48, "RPBE": 0.48, "rev-vdW-DF2": 0.44, "HSE06": 0.47}], "agreement": {"margin": 0.03, "all methods": {"on_each_member's_sign": {"agree": 3, "disagree": 0}, "on_each_pair's_order": {"agree": 2, "disagree": 0, "too_close_to_tell": 1}}, "RPBE against r²SCAN+rVV10": {"on_each_member's_sign": {"agree": 3, "disagree": 0}, "on_each_pair's_order": {"agree": 3, "disagree": 0}, "mean_difference": 0.0, "mean_absolute_difference_as_percent_of_the_mean_size": 1.8, "mean_absolute_difference_in_changes_between_members_as_percent_of_their_mean_size": 7.7}, "rev-vdW-DF2 against r²SCAN+rVV10": {"on_each_member's_sign": {"agree": 3, "disagree": 0}, "on_each_pair's_order": {"agree": 2, "disagree": 0, "too_close_to_tell": 1}, "mean_difference": -0.02, "mean_absolute_difference_as_percent_of_the_mean_size": 5.3, "mean_absolute_difference_in_changes_between_members_as_percent_of_their_mean_size": 15.4}, "HSE06 against r²SCAN+rVV10": {"on_each_member's_sign": {"agree": 3, "disagree": 0}, "on_each_pair's_order": {"agree": 3, "disagree": 0}, "mean_difference": -0.00667, "mean_absolute_difference_as_percent_of_the_mean_size": 1.8, "mean_absolute_difference_in_changes_between_members_as_percent_of_their_mean_size": 3.8}}}]}